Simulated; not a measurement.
{"series": "Reactions with SiHCl in the gas: insertion, at a precursor's Cl", "what_changes": "the precursor, which may be a fragment of one or the product of its earlier exchanges, and may never have been made", "about": "These values are gathered from the members' own records, and the series may have further members that aren't given here. A pair of members is compared in the methods that have both. The methods disagree on it if two put it in opposite orders, each by more than any stated margin, and it's otherwise too close to tell if one is within that margin. Signs are counted likewise. A percentage is null where the mean size is within the margin. Agreement between methods doesn't show that they're right.", "quantities": [{"quantity": "the reaction's enthalpy at 298 K, in kJ/mol", "methods_and_checks": ["Single points in def2-TZVPD in PySCF, on ωB97X-D3(BJ) structures (or in a few cases ωB97X-V's) that the learned potential OrbMol-v2 proposed, with harmonic thermal terms. Each is one reaction of free molecules in the gas, which was listed by rule, and the pair may react faster in another way. Against measurements on small molecules, ωB97M-V missed three of our five marks. Its reaction enthalpies are off by 7 kJ/mol on average (8%) in 27 cases with no transition metal, which passed, and by 20 (24%) in 14 with one, which missed. Its 16 rates of abstraction are off threefold on average, which passed. Its 12 other rates are off twentyfold, and their changes between like cases by 106%, which missed. The worst are its only two of transition metals: Ti(NMe2)4 with NH3 is ten million times too slow, for no known reason, and Fe(CO)4 with H2, which changes spin, 20,000 times too fast. Its 20 activation energies are off by 7 kJ/mol (42%), which missed. In that order CCSD(T), which lacks that Ti case, is off by 6%, 16%, elevenfold, eightfold and 21%. Four more cases have no calculated rate. Nearly all the rates are of silanes and germanes, and none is of Mo, W, Ru, Rh or Ir, nor of an exchange between centres, a silylation, an addition to an oxo or a transfer of O."], "members": [{"member": "Al(CH3)2Cl + SiHCl → Al(SiHCl2)(CH3)2", "note": "Its own record has doubts.", "ωB97M-V": -103.2, "PW6B95-D3(BJ)": -116.5, "PBE0-D3(BJ)": -132.8, "r²SCAN-D4": -130.0}, {"member": "BCl3 + SiHCl → BCl2SiHCl2", "note": "Its own record has doubts.", "ωB97M-V": -182.4, "PW6B95-D3(BJ)": -190.0, "PBE0-D3(BJ)": -203.3, "r²SCAN-D4": -207.3}, {"member": "CuCl + SiHCl → Cu(SiHCl2)", "note": "Its own record has doubts.", "ωB97M-V": -214.7, "PW6B95-D3(BJ)": -227.8, "PBE0-D3(BJ)": -239.7, "r²SCAN-D4": -254.1}, {"member": "GeCl4 + SiHCl → GeCl3SiHCl2", "note": "Its own record has doubts.", "ωB97M-V": -228.3, "PW6B95-D3(BJ)": -238.1, "PBE0-D3(BJ)": -251.7, "r²SCAN-D4": -255.4}, {"member": "HfCl4 + SiHCl → Hf(SiHCl2)Cl3", "note": "Its own record has doubts.", "ωB97M-V": -81.1, "PW6B95-D3(BJ)": -93.1, "PBE0-D3(BJ)": -102.7, "r²SCAN-D4": -101.0}, {"member": "InCl3 + SiHCl → In(SiHCl2)Cl2", "note": "Its own record has doubts.", "ωB97M-V": -206.5, "PW6B95-D3(BJ)": -216.2, "PBE0-D3(BJ)": -229.7, "r²SCAN-D4": -232.9}, {"member": "MoCl4 + SiHCl → Mo(SiHCl2)Cl3 (MoCl4 as a triplet) (Mo(SiHCl2)Cl3 as a triplet)", "note": "Its own record has doubts.", "ωB97M-V": -205.1, "PW6B95-D3(BJ)": -206.7, "PBE0-D3(BJ)": -220.9, "r²SCAN-D4": -218.2}, {"member": "MoCl5 + SiHCl → Mo(SiHCl2)Cl4", "note": "Its own record has doubts.", "ωB97M-V": -254.6, "PW6B95-D3(BJ)": -255.5, "PBE0-D3(BJ)": -262.1, "r²SCAN-D4": -249.1}, {"member": "MoO2Cl2 + SiHCl → MoO2(SiHCl2)Cl", "note": "Its own record has doubts.", "ωB97M-V": -164.3, "PW6B95-D3(BJ)": -168.2, "PBE0-D3(BJ)": -179.9, "r²SCAN-D4": -173.5}, {"member": "MoOCl4 + SiHCl → MoO(SiHCl2)Cl3", "note": "Its own record has doubts.", "ωB97M-V": -262.3, "PW6B95-D3(BJ)": -257.4, "PBE0-D3(BJ)": -267.3, "r²SCAN-D4": -250.5}, {"member": "NbCl5 + SiHCl → Nb(SiHCl2)Cl4", "note": "Its own record has doubts.", "ωB97M-V": -192.6, "PW6B95-D3(BJ)": -198.0, "PBE0-D3(BJ)": -205.6, "r²SCAN-D4": -195.9}, {"member": "NiCl2 + SiHCl → Ni(SiHCl2)Cl (NiCl2 as a triplet)", "note": "Its own record has doubts.", "ωB97M-V": -179.0, "PW6B95-D3(BJ)": -189.0, "PBE0-D3(BJ)": -191.5, "r²SCAN-D4": -223.0}, {"member": "PtCl2(CO)2 + SiHCl → Pt(SiHCl2)Cl(CO)2", "note": "Its own record has doubts.", "ωB97M-V": -312.8, "PW6B95-D3(BJ)": -311.4, "PBE0-D3(BJ)": -319.7, "r²SCAN-D4": -317.9}, {"member": "RhCl(CO)2 + SiHCl → Rh(SiHCl2)(CO)2", "note": "Its own record has doubts.", "ωB97M-V": -268.5, "PW6B95-D3(BJ)": -273.7, "PBE0-D3(BJ)": -280.4, "r²SCAN-D4": -283.2}, {"member": "RhCl3 + SiHCl → Rh(SiHCl2)Cl2", "note": "Its own record has doubts.", "ωB97M-V": -372.4, "PW6B95-D3(BJ)": -371.5, "PBE0-D3(BJ)": -382.0, "r²SCAN-D4": -378.5}, {"member": "ScCl3 + SiHCl → Sc(SiHCl2)Cl2", "note": "Its own record has doubts. ", "ωB97M-V": -123.1, "PW6B95-D3(BJ)": -133.6, "PBE0-D3(BJ)": -143.4, "r²SCAN-D4": -144.4}, {"member": "SiCl(CH3)3 + SiHCl → CH3Si(CH3)2SiHCl2", "note": "Its own record has doubts.", "ωB97M-V": -161.3, "PW6B95-D3(BJ)": -174.2, "PBE0-D3(BJ)": -190.5, "r²SCAN-D4": -190.0}, {"member": "SiCl4 + SiHCl → SiHCl2SiCl3", "note": "Its own record has doubts.", "ωB97M-V": -178.9, "PW6B95-D3(BJ)": -192.2, "PBE0-D3(BJ)": -208.1, "r²SCAN-D4": -208.4}, {"member": "SiH2Cl2 + SiHCl → SiH2ClSiHCl2", "note": "Its own record has doubts.", "ωB97M-V": -171.7, "PW6B95-D3(BJ)": -183.8, "PBE0-D3(BJ)": -200.0, "r²SCAN-D4": -200.9}, {"member": "SiHCl3 + SiHCl → SiHCl2SiHCl2", "note": "Its own record has doubts.", "ωB97M-V": -170.8, "PW6B95-D3(BJ)": -183.6, "PBE0-D3(BJ)": -199.6, "r²SCAN-D4": -199.8}, {"member": "SnCl2 + SiHCl → Sn(SiHCl2)Cl", "note": "Its own record has doubts.", "ωB97M-V": -145.3, "PW6B95-D3(BJ)": -154.7, "PBE0-D3(BJ)": -168.6, "r²SCAN-D4": -167.9}, {"member": "SnCl4 + SiHCl → Sn(SiHCl2)Cl3", "ωB97M-V": -226.9, "PW6B95-D3(BJ)": -237.0, "PBE0-D3(BJ)": -251.0, "r²SCAN-D4": -253.2}, {"member": "Ta(CH3)3Cl2 + SiHCl → Ta(SiHCl2)(CH3)3Cl", "note": "Its own record has doubts.", "ωB97M-V": -119.2, "PW6B95-D3(BJ)": -127.6, "PBE0-D3(BJ)": -139.6, "r²SCAN-D4": -134.0}, {"member": "TaCl5 + SiHCl → Ta(SiHCl2)Cl4", "note": "Its own record has doubts.", "ωB97M-V": -162.6, "PW6B95-D3(BJ)": -172.8, "PBE0-D3(BJ)": -180.5, "r²SCAN-D4": -175.0}, {"member": "TiCl4 + SiHCl → Ti(SiHCl2)Cl3", "note": "Its own record has doubts.", "ωB97M-V": -127.4, "PW6B95-D3(BJ)": -127.7, "PBE0-D3(BJ)": -138.1, "r²SCAN-D4": -127.7}, {"member": "WCl5 + SiHCl → W(SiHCl2)Cl4", "note": "Its own record has doubts.", "ωB97M-V": -213.7, "PW6B95-D3(BJ)": -220.4, "PBE0-D3(BJ)": -228.2, "r²SCAN-D4": -221.0}, {"member": "WO2Cl2 + SiHCl → WO2(SiHCl2)Cl", "note": "Its own record has doubts.", "ωB97M-V": -156.6, "PW6B95-D3(BJ)": -162.2, "PBE0-D3(BJ)": -174.2, "r²SCAN-D4": -170.0}, {"member": "WOCl4 + SiHCl → WO(SiHCl2)Cl3", "note": "Its own record has doubts.", "ωB97M-V": -217.8, "PW6B95-D3(BJ)": -219.6, "PBE0-D3(BJ)": -231.0, "r²SCAN-D4": -222.3}, {"member": "ZrCl4 + SiHCl → Zr(SiHCl2)Cl3", "note": "Its own record has doubts.", "ωB97M-V": -86.6, "PW6B95-D3(BJ)": -98.3, "PBE0-D3(BJ)": -108.0, "r²SCAN-D4": -105.8}], "agreement": {"margin": 4.0, "all methods": {"on_each_member's_sign": {"agree": 29, "disagree": 0}, "on_each_pair's_order": {"agree": 362, "disagree": 17, "too_close_to_tell": 27}}, "PW6B95-D3(BJ) against ωB97M-V": {"on_each_member's_sign": {"agree": 29, "disagree": 0}, "on_each_pair's_order": {"agree": 389, "disagree": 1, "too_close_to_tell": 16}, "mean_difference": -7.28, "mean_absolute_difference_as_percent_of_the_mean_size": 4.1, "mean_absolute_difference_in_changes_between_members_as_percent_of_their_mean_size": 8.1}, "PBE0-D3(BJ) against ωB97M-V": {"on_each_member's_sign": {"agree": 29, "disagree": 0}, "on_each_pair's_order": {"agree": 382, "disagree": 3, "too_close_to_tell": 21}, "mean_difference": -18.6, "mean_absolute_difference_as_percent_of_the_mean_size": 9.8, "mean_absolute_difference_in_changes_between_members_as_percent_of_their_mean_size": 11.6}, "r²SCAN-D4 against ωB97M-V": {"on_each_member's_sign": {"agree": 29, "disagree": 0}, "on_each_pair's_order": {"agree": 367, "disagree": 13, "too_close_to_tell": 26}, "mean_difference": -17.3, "mean_absolute_difference_as_percent_of_the_mean_size": 9.8, "mean_absolute_difference_in_changes_between_members_as_percent_of_their_mean_size": 20.5}}}, {"quantity": "the enthalpy of the fastest path's highest saddle over the free reactants at 298 K, in kJ/mol", "methods_and_checks": ["Single points in def2-TZVPD in PySCF, on ωB97X-D3(BJ) structures (or in a few cases ωB97X-V's) that the learned potential OrbMol-v2 proposed, with harmonic thermal terms. Each is one reaction of free molecules in the gas, which was listed by rule, and the pair may react faster in another way. Against measurements on small molecules, ωB97M-V missed three of our five marks. Its reaction enthalpies are off by 7 kJ/mol on average (8%) in 27 cases with no transition metal, which passed, and by 20 (24%) in 14 with one, which missed. Its 16 rates of abstraction are off threefold on average, which passed. Its 12 other rates are off twentyfold, and their changes between like cases by 106%, which missed. The worst are its only two of transition metals: Ti(NMe2)4 with NH3 is ten million times too slow, for no known reason, and Fe(CO)4 with H2, which changes spin, 20,000 times too fast. Its 20 activation energies are off by 7 kJ/mol (42%), which missed. In that order CCSD(T), which lacks that Ti case, is off by 6%, 16%, elevenfold, eightfold and 21%. Four more cases have no calculated rate. Nearly all the rates are of silanes and germanes, and none is of Mo, W, Ru, Rh or Ir, nor of an exchange between centres, a silylation, an addition to an oxo or a transfer of O."], "members": [{"member": "GeCl4 + SiHCl → GeCl3SiHCl2", "note": "Its own record has doubts.", "ωB97M-V": 4.3, "PW6B95-D3(BJ)": -7.5, "PBE0-D3(BJ)": -15.2, "r²SCAN-D4": -15.0}, {"member": "RhCl3 + SiHCl → Rh(SiHCl2)Cl2", "note": "Its own record has doubts.", "ωB97M-V": -372.1, "PW6B95-D3(BJ)": -372.1, "PBE0-D3(BJ)": -381.7, "r²SCAN-D4": -379.8}, {"member": "SiCl(CH3)3 + SiHCl → CH3Si(CH3)2SiHCl2", "note": "Its own record has doubts.", "ωB97M-V": 18.0, "PW6B95-D3(BJ)": 4.0, "PBE0-D3(BJ)": -5.2, "r²SCAN-D4": -6.2}, {"member": "SiCl4 + SiHCl → SiHCl2SiCl3", "note": "Its own record has doubts.", "ωB97M-V": 18.9, "PW6B95-D3(BJ)": 4.8, "PBE0-D3(BJ)": -3.9, "r²SCAN-D4": -2.5}, {"member": "SiH2Cl2 + SiHCl → SiH2ClSiHCl2", "note": "Its own record has doubts.", "ωB97M-V": 1.0, "PW6B95-D3(BJ)": -15.2, "PBE0-D3(BJ)": -26.1, "r²SCAN-D4": -27.1}, {"member": "SiHCl3 + SiHCl → SiHCl2SiHCl2", "note": "Its own record has doubts.", "ωB97M-V": 10.1, "PW6B95-D3(BJ)": -4.9, "PBE0-D3(BJ)": -14.6, "r²SCAN-D4": -14.3}], "agreement": {"margin": 4.0, "all methods": {"on_each_member's_sign": {"agree": 1, "disagree": 3, "too_close_to_tell": 2}, "on_each_pair's_order": {"agree": 12, "disagree": 0, "too_close_to_tell": 3}}, "PW6B95-D3(BJ) against ωB97M-V": {"on_each_member's_sign": {"agree": 2, "disagree": 2, "too_close_to_tell": 2}, "on_each_pair's_order": {"agree": 12, "disagree": 0, "too_close_to_tell": 3}, "mean_difference": -11.8, "mean_absolute_difference_as_percent_of_the_mean_size": 16.8, "mean_absolute_difference_in_changes_between_members_as_percent_of_their_mean_size": 4.5}, "PBE0-D3(BJ) against ωB97M-V": {"on_each_member's_sign": {"agree": 1, "disagree": 3, "too_close_to_tell": 2}, "on_each_pair's_order": {"agree": 12, "disagree": 0, "too_close_to_tell": 3}, "mean_difference": -21.1, "mean_absolute_difference_as_percent_of_the_mean_size": 29.9, "mean_absolute_difference_in_changes_between_members_as_percent_of_their_mean_size": 5.1}, "r²SCAN-D4 against ωB97M-V": {"on_each_member's_sign": {"agree": 1, "disagree": 3, "too_close_to_tell": 2}, "on_each_pair's_order": {"agree": 12, "disagree": 0, "too_close_to_tell": 3}, "mean_difference": -20.8, "mean_absolute_difference_as_percent_of_the_mean_size": 29.5, "mean_absolute_difference_in_changes_between_members_as_percent_of_their_mean_size": 6.0}}}]}